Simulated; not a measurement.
{"material": "P2₁2₁2₁ Ag₂SiO₃(001) on Fm-3m Mg₂Sn(110)", "family": "junctions of semiconductors and insulators", "design": {"substrate": "Mg2Sn", "film": "Ag2SiO3", "fit": 1}, "method": "One abrupt interface between two stoichiometric slabs in vacuum, at 0 K, with the film strained to the substrate. Each crystal was relaxed beforehand in r²SCAN+rVV10 in VASP. The learned potential PET-MAD ranked its faces and endings, and with D3 chose the arrangement, and but for a ferromagnet set the film's thinning and inner displacements and each slab's far face, which DFT holds as they are. r²SCAN+rVV10 in our DFT code (PAW, 480 eV, dipole correction) relaxed up to 6 Å on each side of the interface, and the same atoms of each slab alone, for up to three pairs of endings. The values are those of the pair with the highest work of separation less what its two cuts cost in the potential. Band edges are those of the unstrained bulk crystals in HSE06, plus any spin–orbit shift from r²SCAN in VASP, lined up by the atoms' potentials in each slab's middle, and followed to the interface along any field there.", "check_against_measurements": {"summary": "The valence offsets were compared with published measurements on 103 pairs, whatever face was measured, and the conduction offsets on 40, many of them derived from measured gaps. They were 0.91 and 0.93 eV off (root mean square). Half of the valence offsets were within 0.38 eV, but 19 missed by over 1 eV, and the worst by 3.9 eV. Sorted afterwards, those with a face that is said to be made neutral by a partly filled plane, or with a warning of a field, did no better than predicting no change, and those with a gap of over 6 eV were about 1.2 eV off. The work and the dipole are unchecked. About a fifth of the library was added after this comparison: most of its magnets, ordered alloys and semimetals, every crystal of over 24 atoms, and those with Pr, Nd or a noble gas.", "properties": {"valence offset": {"bar": "missed, with a mean error in a change of 0.92 eV, against a bar of 0.35 and 1.76 for predicting no change", "least_change_taken_as_resolved": "0.95 eV"}, "conduction offset": {"bar": "missed, with a mean error in a change of 0.70 eV, against a bar of 0.35 and 1.42 for predicting no change", "least_change_taken_as_resolved": "0.95 eV"}}}, "known_limit": "Our DFT code often warns that a k-mesh, which is shifted off Γ, lacks the crystal's symmetry. For 107 bulk crystals with that warning, the HSE06 gaps were within 0.1 eV of VASP's. Its effect on the slabs is untested.", "warnings": ["Nothing tests whether the two crystals would react, or whether this interface could be grown. Other faces, endings or oxygen contents can give very different values."], "caution": "Some of these results are doubtful; see the notes after them.", "substrate": {"formula": "Mg2Sn", "space_group": "Fm-3m", "lattice_lengths_A": [6.737, 6.737, 6.737], "face": "(110)", "cells_in_the_ending": 1, "outer_planes_before_relaxing": "Mg₂Sn, Mg₂Sn at 2.4 Å", "hse06_gap_eV": 0.04, "spin_orbit_coupling_included": true, "bare_ionisation_energy_eV": 3.9, "bare_electron_affinity_eV": 3.86}, "film": {"formula": "Ag2SiO3", "space_group": "P2_12_12_1", "lattice_lengths_A": [4.551, 6.998, 9.953], "face": "(001)", "cells_in_the_ending": 1, "outer_planes_before_relaxing": "Ag, O at 0.7 Å, Ag at 1.6 Å, SiO₂ at 2.3 Å", "hse06_gap_eV": 2.02, "spin_orbit_coupling_included": true, "bare_ionisation_energy_eV": 6.23, "bare_electron_affinity_eV": 4.21}, "fit": "1 cell of Ag₂SiO₃(001) on 1 of Mg₂Sn(110), with [100] along [1-10], in 32.1 Å² and 90 atoms; the film is strained by +4.7% and −3.7% in the plane and −0.8% along its normal", "values": {"valence_offset_eV": -2.0, "conduction_offset_eV": -0.02, "work_of_separation_J_per_m2": 2.35, "shortest_distance_across_A": 2.0, "interface_dipole_eV": 0.33, "alignment": "between types I and II, as the two conduction edges are nearly level"}, "standard_errors": {"valence_offset_eV": 0.2, "conduction_offset_eV": 0.2}, "definitions": {"valence_offset_eV": "The film's valence edge less the substrate's.", "conduction_offset_eV": "The film's conduction edge less the substrate's.", "work_of_separation_J_per_m2": "The energy to part the interface into two relaxed slabs, with the film still strained.", "shortest_distance_across_A": "The shortest distance between an atom of the substrate and one of the film.", "interface_dipole_eV": "How far joining raises the film's levels against the substrate's, from where a common vacuum level puts them.", "standard_errors": "Rough allowances for tied endings, a field in a slab or charge in r²SCAN's bands. They aren't statistical, and leave out the method's own error."}, "search": ["the learned potential PET-MAD, with D3's dispersion, relaxed 32 placings, and has a work of separation of 2.42 J/m² for this one", "Mg₂Sn ends, before relaxing and in one cell of its face, in Mg₂Sn, Mg₂Sn at 2.4 Å", "Ag₂SiO₃ ends, before relaxing and in one cell of its face, in Ag, O at 0.7 Å, Ag at 1.6 Å, SiO₂ at 2.3 Å"], "other_endings": [], "bonding": "shortest distance across 2.00 Å (O–Mg, the film's atom first); contacts within 1.17 times their covalent radii and 0.7 Å of both atoms' shortest: O–Mg 6.2 per nm² at 2.00–2.01 Å, Ag–Sn 6.2 per nm² at 2.58–2.80 Å", "structure": {"cell_A": [[4.764, 0.0, 0.0], [0.0, 6.737, 0.0], [0.0, 0.0, 61.44]], "symbols": "Mg Mg Sn Mg Mg Sn Mg Mg Sn Mg Mg Sn Mg Mg Sn Mg Mg Sn Mg Mg Sn Mg Mg Sn Mg Mg Sn Mg Mg Sn Ag O Ag Si O O O O Si Ag O Ag Ag O Ag Si O O O O Si Ag O Ag Ag O Ag Si O O O O Si Ag O Ag Ag O Ag Si O O O O Si Ag O Ag Ag O Ag Si O O O O Si Ag O Ag", "substrate_atoms": 30, "positions_from_the_learned_potential_A": [[0.0, 4.91, 7.17], [0.0, 1.83, 7.17], [2.38, 3.37, 6.88], [2.38, 1.73, 9.35], [2.38, 5.0, 9.35], [4.76, 0.0, 9.38], [0.0, 5.05, 11.78], [0.0, 1.68, 11.78], [2.38, 3.37, 11.78], [2.38, 1.68, 14.16], [2.38, 5.05, 14.16], [0.0, 0.0, 14.16], [0.0, 5.05, 16.54], [0.0, 1.68, 16.54], [2.38, 3.37, 16.54], [2.38, 1.68, 18.92], [2.38, 5.05, 18.92], [0.0, 0.0, 18.92], [0.0, 5.05, 21.3], [0.0, 1.68, 21.3], [2.38, 3.37, 21.3], [2.38, 1.68, 23.69], [2.38, 5.05, 23.69], [0.0, 0.0, 23.69], [0.01, 4.94, 25.94], [4.73, 1.65, 26.06], [2.39, 3.36, 26.09], [1.74, 2.23, 28.69], [2.68, 5.07, 28.73], [0.28, 6.56, 28.22], [1.52, 2.51, 54.56], [4.13, 2.83, 54.36], [3.94, 6.34, 52.3], [3.7, 2.66, 52.84], [2.63, 3.87, 52.4], [2.81, 1.31, 52.63], [0.65, 5.26, 51.32], [0.23, 2.71, 51.78], [1.37, 3.84, 51.35], [1.59, 0.62, 50.85], [2.0, 3.52, 49.88], [3.51, 5.34, 49.64], [3.46, 1.99, 49.26], [0.17, 0.37, 49.05], [0.64, 3.87, 48.16], [0.86, 0.44, 47.58], [2.03, 6.0, 47.46], [1.56, 1.84, 47.3], [3.94, 4.31, 46.66], [4.41, 0.15, 46.5], [3.24, 5.71, 46.37], [3.02, 2.28, 45.8], [2.56, 5.79, 44.89], [1.01, 4.13, 44.82], [1.23, 0.76, 44.21], [4.45, 2.42, 44.13], [3.98, 5.65, 43.22], [3.76, 2.34, 42.65], [2.6, 3.51, 42.52], [3.06, 0.94, 42.36], [0.68, 5.21, 41.72], [0.21, 2.63, 41.56], [1.38, 3.8, 41.43], [1.6, 0.5, 40.86], [2.07, 3.72, 39.96], [3.61, 5.39, 39.87], [3.4, 2.02, 39.28], [0.17, 0.35, 39.18], [0.64, 3.87, 38.29], [0.86, 0.44, 37.71], [2.03, 6.0, 37.58], [1.56, 1.84, 37.42], [3.94, 4.31, 36.78], [4.41, 0.15, 36.62], [3.24, 5.71, 36.49], [3.02, 2.28, 35.92], [2.58, 5.79, 35.0], [1.0, 4.12, 34.97], [1.24, 0.73, 34.39], [4.45, 2.36, 34.23], [4.03, 5.7, 33.31], [3.81, 2.35, 32.75], [2.7, 3.56, 32.59], [3.14, 0.98, 32.26], [0.88, 5.29, 31.89], [0.31, 2.71, 31.71], [1.48, 3.86, 31.53], [1.65, 0.21, 30.63], [2.04, 3.69, 29.99], [3.99, 1.39, 30.0]], "relaxed_positions_A": [[0.0, 4.91, 7.17], [0.0, 1.83, 7.17], [2.38, 3.37, 6.88], [2.38, 1.73, 9.35], [2.38, 5.0, 9.35], [4.76, 0.0, 9.38], [0.0, 5.05, 11.78], [0.0, 1.68, 11.78], [2.38, 3.37, 11.78], [2.38, 1.68, 14.16], [2.38, 5.05, 14.16], [0.0, 0.0, 14.16], [0.0, 5.05, 16.54], [0.0, 1.68, 16.54], [2.38, 3.37, 16.54], [2.38, 1.68, 18.92], [2.38, 5.05, 18.92], [0.0, 0.0, 18.92], [0.0, 5.05, 21.3], [0.0, 1.68, 21.3], [2.38, 3.37, 21.3], [2.38, 1.68, 23.69], [2.38, 5.05, 23.69], [0.0, 0.0, 23.69], [0.02, 4.98, 25.97], [4.74, 1.65, 26.08], [2.4, 3.38, 26.12], [1.78, 2.19, 28.65], [2.64, 5.05, 28.74], [0.23, 6.54, 28.3], [1.52, 2.48, 54.54], [4.14, 2.81, 54.34], [3.94, 6.31, 52.28], [3.7, 2.63, 52.82], [2.64, 3.84, 52.38], [2.82, 1.28, 52.61], [0.66, 5.23, 51.3], [0.24, 2.68, 51.76], [1.37, 3.81, 51.33], [1.6, 0.59, 50.83], [2.0, 3.49, 49.85], [3.51, 5.31, 49.62], [3.46, 1.97, 49.24], [0.18, 0.35, 49.03], [0.64, 3.84, 48.14], [0.87, 0.41, 47.56], [2.03, 5.98, 47.43], [1.56, 1.82, 47.28], [3.95, 4.28, 46.64], [4.41, 0.12, 46.48], [3.25, 5.68, 46.35], [3.03, 2.25, 45.78], [2.56, 5.77, 44.87], [1.02, 4.1, 44.79], [1.24, 0.73, 44.19], [4.45, 2.4, 44.11], [3.99, 5.62, 43.2], [3.77, 2.31, 42.63], [2.6, 3.49, 42.5], [3.07, 0.91, 42.34], [0.69, 5.18, 41.7], [0.22, 2.6, 41.54], [1.39, 3.78, 41.41], [1.61, 0.47, 40.84], [2.07, 3.69, 39.94], [3.61, 5.36, 39.85], [3.41, 1.99, 39.26], [0.18, 0.32, 39.16], [0.64, 3.84, 38.27], [0.87, 0.41, 37.69], [2.03, 5.98, 37.56], [1.56, 1.82, 37.4], [3.95, 4.28, 36.76], [4.41, 0.12, 36.6], [3.25, 5.68, 36.47], [3.03, 2.25, 35.9], [2.59, 5.75, 34.98], [1.01, 4.11, 34.95], [1.28, 0.71, 34.3], [4.47, 2.35, 34.27], [4.05, 5.67, 33.28], [3.81, 2.33, 32.79], [2.7, 3.53, 32.61], [3.12, 0.95, 32.34], [0.91, 5.28, 31.9], [0.3, 2.69, 31.75], [1.48, 3.83, 31.55], [1.7, 0.22, 30.64], [2.05, 3.63, 30.02], [4.03, 1.5, 30.0]], "largest_force_eV_per_A": 0.025}, "notes_on_the_results": {"warnings": ["r²SCAN all but closes Mg₂Sn's gap, so its edges are less sure.", "In r²SCAN's narrower gaps the two crystals' bands overlap, so charge that passes between them may make the offsets too small."]}, "run_times": ["structure search with the learned potential PET-MAD and D3 (90 atoms): 252 s on 16 vCPUs (Intel Xeon).", "r²SCAN+rVV10 potentials and edges of a bulk crystal in our DFT code, 2 runs (3 to 24 atoms): 4 to 16 s each on 16 vCPUs (AMD EPYC).", "HSE06 band edges of a bulk crystal in our DFT code (3 atoms): 6 s on 16 vCPUs (AMD EPYC).", "HSE06 band edges of a bulk crystal in our DFT code (24 atoms): 9 s on 60 vCPUs (AMD EPYC).", "r²SCAN+rVV10 relaxation of a slab in our DFT code, 3 runs (30 to 90 atoms): 32 to 300 s each on 16 vCPUs (AMD EPYC, Intel Xeon).", "r²SCAN+rVV10 single point of a slab in our DFT code, 3 runs (30 to 90 atoms): 28 to 176 s each on 16 vCPUs (AMD EPYC, Intel Xeon)."]}